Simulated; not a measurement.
{"material": "F-43m AlAs(110) on P-43m Cu₃TaSe₄(110)", "family": "junctions of semiconductors and insulators", "design": {"substrate": "Cu3TaSe4", "film": "AlAs", "fit": 1}, "method": "One abrupt interface between two stoichiometric slabs in vacuum, at 0 K, with the film strained to the substrate. Indices are on the axes of each space group's standard setting. Each crystal was relaxed beforehand in r²SCAN+rVV10 in VASP. The learned potential PET-MAD ranked its faces and endings, and with D3 chose the arrangement, and but for magnetic metals and some other magnets set the film's thinning and inner displacements and each slab's far face, which DFT holds as they are. r²SCAN+rVV10 in our DFT code (PAW, 480 eV, dipole correction) relaxed up to 6 Å on each side of the interface, and the same atoms of each slab alone, for up to three pairs of endings. The values are those of the pair with the highest work of separation less the cost of its two cuts, which is the potential's less what the bare slabs gain in DFT. Band edges are those of the unstrained bulk crystals in HSE06, plus any spin–orbit shift from r²SCAN in VASP, lined up by the atoms' potentials in each slab's middle, and followed to the interface along any field there.", "check_against_measurements": {"summary": "The valence offsets were compared with published measurements on 103 pairs, whatever face was measured, and the conduction offsets on 40, many of them derived from measured gaps. They were 0.91 and 0.93 eV off (root mean square). Half of the valence offsets were within 0.38 eV, but 19 missed by over 1 eV, and the worst by 3.9 eV. Sorted afterwards, those with a face that is said to be made neutral by a partly filled plane, or with a warning of a field, did no better than predicting no change, and those with a gap of over 6 eV were about 1.2 eV off. The work and the dipole are unchecked. About a fifth of the library was added after this comparison: most of its magnets, ordered alloys and semimetals, every crystal of over 24 atoms, and those with Pr, Nd or a noble gas.", "properties": {"valence offset": {"bar": "missed, with a mean error in a change of 0.92 eV, against a bar of 0.35 and 1.76 for predicting no change", "least_change_taken_as_resolved": "0.95 eV"}, "conduction offset": {"bar": "missed, with a mean error in a change of 0.70 eV, against a bar of 0.35 and 1.42 for predicting no change", "least_change_taken_as_resolved": "0.95 eV"}}}, "known_limit": "Our DFT code often warns that a k-mesh, which is shifted off Γ, lacks the crystal's symmetry. For 107 bulk crystals with that warning, the HSE06 gaps were within 0.1 eV of VASP's. Its effect on the slabs is untested.", "warnings": ["Nothing tests how far the two crystals would react in time, or whether this interface could be grown. Other faces, endings or oxygen contents can give very different values."], "caution": "Some of these results are doubtful; see the notes after them.", "substrate": {"formula": "Cu3TaSe4", "space_group": "P-43m", "lattice_lengths_A": [5.619, 5.619, 5.619], "face": "(110)", "cells_in_the_ending": 1, "outer_planes_before_relaxing": "CuSe, CuTaSe₂ at 2.0 Å (the cut goes through a plane of Cu₂Se₂, and leaves it partly filled, with CuSe)", "on_the_relaxed_bare_face": "each element's outermost atom lies at a depth of 0.0 Å for Se, 0.4 Å for Cu and 2.0 Å for Ta", "hse06_gap_eV": 2.39, "r2scan_rvv10_gap_without_spin_orbit_coupling_eV": 1.74, "spin_orbit_coupling_included": true, "bare_ionisation_energy_eV": 5.32, "bare_electron_affinity_eV": 2.92}, "film": {"formula": "AlAs", "space_group": "F-43m", "lattice_lengths_A": [5.667, 5.667, 5.667], "face": "(110)", "cells_in_the_ending": 1, "outer_planes_before_relaxing": "AlAs, AlAs at 2.0 Å", "on_the_relaxed_bare_face": "each element's outermost atom lies at a depth of 0.0 Å for As and 0.7 Å for Al", "note": "The lattice lengths are the unstrained crystal's, and the bare levels the strained film's.", "hse06_gap_eV": 1.98, "r2scan_rvv10_gap_without_spin_orbit_coupling_eV": 1.76, "spin_orbit_coupling_included": true, "bare_ionisation_energy_eV": 5.72, "bare_electron_affinity_eV": 3.74}, "fit": "2 cells of AlAs(110) on 1 of Cu₃TaSe₄(110), with [001] along [001], in 44.7 Å² and 76 atoms; the film is strained by −0.8% and −0.8% in the plane and +0.6% along its normal", "values": {"valence_offset_eV": 0.04, "conduction_offset_eV": -0.37, "work_of_separation_J_per_m2": 0.83, "shortest_distance_across_A": 2.31, "interface_dipole_eV": 0.44, "alignment": "between types I and II, as the two valence edges are nearly level"}, "standard_errors": {}, "definitions": {"valence_offset_eV": "The film's valence edge less the substrate's.", "conduction_offset_eV": "The film's conduction edge less the substrate's.", "work_of_separation_J_per_m2": "The energy to part the interface into two relaxed slabs, with the film still strained.", "shortest_distance_across_A": "The shortest distance between an atom of the substrate and one of the film.", "interface_dipole_eV": "How far joining raises the film's levels against the substrate's, from where a common vacuum level puts them."}, "search": ["the learned potential PET-MAD, with D3's dispersion, relaxed 32 placings, and has a work of separation of 0.84 J/m² for this one", "Cu₃TaSe₄ ends, before relaxing and in one cell of its face, in CuSe, CuTaSe₂ at 2.0 Å (the cut goes through a plane of Cu₂Se₂, and leaves it partly filled, with CuSe)", "AlAs ends, before relaxing and in one cell of its face, in AlAs, AlAs at 2.0 Å"], "other_endings": [], "bonding": "shortest distance across 2.31 Å (As–Cu, the film's atom first); contacts within 1.17 times their covalent radii and 0.7 Å of both atoms' shortest: As–Cu 2.2 per nm² at 2.31 Å, Al–Se 2.2 per nm² at 2.54 Å", "structure": {"cell_A": [[5.619, 0.0, 0.0], [0.0, 7.947, 0.0], [0.0, 0.0, 51.84]], "symbols": "Se Cu Cu Ta Se Se Se Cu Cu Se Cu Ta Se Se Se Cu Cu Se Cu Ta Se Se Se Cu Cu Se Cu Ta Se Se Se Cu Cu Se Cu Ta Se Se Cu Se Al As Al As Al As Al As Al As Al As Al As Al As Al As Al As Al As Al As Al As Al As Al As Al As Al As Al As", "substrate_atoms": 40, "positions_from_the_learned_potential_A": [[4.29, 4.2, 6.8], [3.06, 6.09, 7.29], [0.01, 4.0, 8.81], [2.81, 3.97, 8.76], [1.39, 6.02, 8.91], [1.41, 2.01, 8.74], [4.22, 0.0, 10.79], [2.75, 1.96, 10.77], [2.86, 5.93, 10.83], [4.2, 3.93, 10.78], [0.0, 0.0, 12.78], [2.81, 0.0, 12.78], [1.4, 2.0, 12.78], [1.4, 5.95, 12.78], [4.22, 3.97, 14.76], [2.81, 5.96, 14.77], [2.81, 1.99, 14.77], [4.22, 0.0, 14.78], [0.0, 3.97, 16.75], [2.81, 3.97, 16.75], [1.4, 5.97, 16.75], [1.4, 1.98, 16.75], [4.22, 0.0, 18.73], [2.81, 1.99, 18.74], [2.81, 5.96, 18.74], [4.22, 3.97, 18.75], [0.0, 0.0, 20.73], [2.81, 0.0, 20.73], [1.4, 2.0, 20.73], [1.4, 5.95, 20.73], [4.24, 3.95, 22.72], [2.85, 5.93, 22.68], [2.78, 1.99, 22.72], [4.22, 0.0, 22.72], [0.05, 3.96, 24.68], [2.85, 3.96, 24.73], [1.42, 5.96, 24.66], [1.46, 2.0, 24.73], [2.44, 5.66, 26.79], [4.26, 4.1, 26.72], [0.2, 4.11, 44.35], [1.35, 6.09, 45.04], [2.56, 6.09, 42.9], [3.98, 4.1, 42.78], [5.4, 4.11, 40.77], [1.2, 6.1, 40.82], [2.57, 6.09, 38.78], [3.98, 4.11, 38.78], [5.38, 4.11, 36.77], [1.17, 6.09, 36.77], [2.57, 6.09, 34.75], [3.98, 4.11, 34.75], [5.38, 4.1, 32.75], [1.18, 6.1, 32.74], [2.59, 6.07, 30.72], [3.99, 4.09, 30.73], [5.57, 4.05, 28.87], [1.23, 6.13, 28.69], [0.2, 0.13, 44.35], [1.35, 2.12, 45.04], [2.56, 2.12, 42.9], [3.98, 0.13, 42.78], [5.4, 0.14, 40.77], [1.2, 2.12, 40.82], [2.57, 2.12, 38.78], [3.98, 0.13, 38.78], [5.38, 0.13, 36.77], [1.17, 2.12, 36.77], [2.57, 2.12, 34.75], [3.98, 0.13, 34.75], [5.39, 0.14, 32.76], [1.19, 2.12, 32.73], [2.51, 2.15, 30.65], [3.95, 0.15, 30.76], [0.13, 0.26, 29.16], [1.39, 2.14, 28.49]], "relaxed_positions_A": [[4.29, 4.2, 6.8], [3.06, 6.09, 7.29], [0.01, 4.0, 8.81], [2.81, 3.97, 8.76], [1.39, 6.02, 8.91], [1.41, 2.01, 8.74], [4.22, 0.0, 10.79], [2.75, 1.96, 10.77], [2.86, 5.93, 10.83], [4.2, 3.93, 10.78], [0.0, 0.0, 12.78], [2.81, 0.0, 12.78], [1.4, 2.0, 12.78], [1.4, 5.95, 12.78], [4.22, 3.97, 14.76], [2.81, 5.96, 14.77], [2.81, 1.99, 14.77], [4.22, 0.0, 14.78], [0.0, 3.97, 16.75], [2.81, 3.97, 16.75], [1.4, 5.97, 16.75], [1.4, 1.98, 16.75], [4.22, 0.0, 18.73], [2.81, 1.99, 18.74], [2.81, 5.96, 18.74], [4.22, 3.97, 18.75], [0.0, 0.0, 20.73], [2.81, 0.0, 20.73], [1.4, 2.0, 20.73], [1.4, 5.95, 20.73], [4.24, 3.96, 22.7], [2.84, 5.94, 22.7], [2.79, 1.99, 22.71], [4.22, 0.0, 22.72], [0.04, 3.98, 24.68], [2.85, 3.96, 24.71], [1.41, 5.97, 24.66], [1.45, 2.01, 24.72], [2.45, 5.68, 26.78], [4.24, 4.1, 26.72], [0.2, 4.11, 44.37], [1.36, 6.1, 45.06], [2.56, 6.1, 42.92], [3.98, 4.11, 42.8], [5.4, 4.11, 40.79], [1.21, 6.1, 40.83], [2.57, 6.1, 38.8], [3.99, 4.11, 38.8], [5.38, 4.11, 36.79], [1.18, 6.1, 36.79], [2.57, 6.1, 34.77], [3.99, 4.11, 34.77], [5.38, 4.11, 32.76], [1.19, 6.1, 32.74], [2.59, 6.08, 30.71], [3.99, 4.09, 30.73], [5.57, 4.03, 28.88], [1.22, 6.12, 28.68], [0.2, 0.14, 44.37], [1.36, 2.12, 45.06], [2.56, 2.12, 42.92], [3.98, 0.14, 42.8], [5.4, 0.14, 40.79], [1.21, 2.13, 40.83], [2.57, 2.13, 38.8], [3.99, 0.14, 38.8], [5.38, 0.14, 36.79], [1.18, 2.13, 36.79], [2.57, 2.13, 34.77], [3.99, 0.14, 34.77], [5.39, 0.14, 32.77], [1.19, 2.13, 32.74], [2.51, 2.14, 30.66], [3.96, 0.16, 30.77], [0.12, 0.25, 29.15], [1.39, 2.13, 28.48]], "largest_force_eV_per_A": 0.02}, "notes_on_the_results": {"warnings": ["Cu₃TaSe₄'s bare levels, and so the dipole, are those of its partly filled plane, and may be far from a real surface's. So may the line-up, where the crystals hardly bond."]}, "run_times": ["structure search with the learned potential PET-MAD and D3 (76 atoms): 124 s on 16 vCPUs (AMD EPYC).", "r²SCAN+rVV10 potentials and edges of a bulk crystal in our DFT code, 2 runs (2 to 8 atoms): 4 to 5 s each on 16 vCPUs (AMD EPYC).", "HSE06 band edges of a bulk crystal in our DFT code, 2 runs (2 to 8 atoms): 6 to 12 s each on 16 vCPUs (AMD EPYC).", "r²SCAN+rVV10 relaxation of a slab in our DFT code, 3 runs (36 to 76 atoms): 46 to 304 s each on 16 vCPUs (AMD EPYC, Intel Xeon).", "r²SCAN+rVV10 single point of a slab in our DFT code, 3 runs (36 to 76 atoms): 27 to 169 s each on 16 vCPUs (AMD EPYC)."]}